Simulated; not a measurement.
{"property": "local vibrational modes of a defect", "host": "bixbyite In₂O₃", "formula": "In2O3", "defect": "Hf on a site of In paired with N on a site of O", "symbol": "Hf_In–N_O", "charge": "0", "space_group_of_the_host": "Ia-3", "series": ["Local modes of N on a site of O paired with another defect, in bixbyite In₂O₃", "Local modes of Hf_In–N_O in bixbyite In₂O₃, by charge", "Local modes of Hf_In–N_O(0) across hosts"], "method": "Every value is calculated by DFT, and not measured, in the plane-wave PAW program VASP 6.6.1, and is in the meta-GGA r²SCAN unless it's under another method's name. The cell has 80 sites, on the lattice of r²SCAN in our DFT code, with one mean-value k-point, a cutoff of 500 eV and the PAW files Hf_sv_GW, In_d, N_GW_new and O_GW_new. Each run began with a rough one in PBEsol. The form and spin that it starts from were the lowest at this charge in HSE06, in a search of many sites, shapes and spins in our DFT code, on an earlier build, in which this charge is stable for some Fermi levels. That leaves out states whose carrier spreads into the host's bands. Such a search misses a lower form in about 4% of cases. r²SCAN relaxed that start, and moved the light atom (N#1) by ±0.02 Å along three axes. The other force constants began as the perfect supercell's in r²SCAN, with guessed springs for new bonds. Those that a local mode needs were then calculated, by further moves along it, until at least 95% of it lay along calculated moves. That analysis is by our own code. To compare methods, the screened hybrid HSE06 and the GGAs PBEsol and RPBE were each set to relax the defect in that cell, and to move it there along the highest of those modes, up to three (only the highest of a degenerate set), allowing for a small change in their shape. All keep that one lattice. Each method's own would change its values. There is no dispersion term, spin–orbit coupling, temperature or zero-point expansion of the lattice.", "lab_check": "For modes of heavier atoms, r²SCAN passed a check against 45 measured lines in semiconductors, with none in an oxide. It found no mode for one. Its harmonic values of the rest were 2.0% off on average and 9% at worst, and its changes between defects in one host were 8% off, with the right sign in 269 of the 270 that were over 3%. HSE06 was about 2% off, and PBEsol and RPBE 3 to 4% too low. Over both H and heavier atoms, 45 isotope shifts were 4.6% off. Most of the measured lines were read in abstracts, reviews and tables, and no mode in a gap of the host's bands was among them.", "known_error": "In 95 defects in oxides, nitrides and other crystals with wide gaps, a cell of about twice this size changed local modes by 0.5% on average and 2.6% at most, but for one that relaxed otherwise. A 2×2×2 k-mesh changed those of about 120 defects by 0.2% on average and 3% at most. Harder PAW files at 950 eV changed 115 defects' modes by 0.5% on average and 7% at most. Moving every atom changed three defects' by at most 0.2%. A mode near a band's edge can count as local in one cell and not in another, and one can be missed if it's weakly localised, above all in a gap, or if it lies mostly on a displaced neighbour. Under 1,000 cm⁻¹ HSE06's values, which come from its forces, are now and then rough. ", "definitions": "A local mode here lies outside the perfect crystal's phonon bands (over 1% above their top, or in a gap and 2.5% clear of them), and has at least 30% of its kinetic energy on the light atoms and their neighbours. The defect's other atoms may have modes of their own, which are given apart, and only where they were calculated and lie over 2% above the bands. The point group is that of the atoms within about 3 Å of the defect, to 0.05 Å. Modes that it makes degenerate are given as one, at their mean, since the cell's shape and its k-points can split them, and can lower the point group too. Wavenumbers are harmonic unless they're called anharmonic, and are for each element's commonest isotope. Whether a mode shows in infrared absorption or Raman scattering isn't calculated. A light atom's force constants and own wavenumbers are with every other atom held, along its three principal axes, and aren't lines of a spectrum. Its quartiles are those of the wavenumbers among which its kinetic energy along that axis is shared once all atoms move. Inside the host's bands these are rough, since they rest mostly on the perfect crystal's force constants, and are no sharp lines. A small v is a vacancy.", "notes": ["The perfect host's force constants were calculated with the PAW file In_d_GW in place of In_d."], "structure_in_r²SCAN": {"shape": "One N lies on a 4-fold site of O, with 1 Hf at 2.07 Å and 3 In at 2.13 to 2.20 Å. One Hf lies on a 6-fold site of In, with 1 N at 2.07 Å and 5 O at 2.07 to 2.21 Å. Those two atoms are 2.07 Å apart.", "point_group": "C1", "atoms_Å": {"N#1": "0.000 0.000 0.000", "Hf#2": "-0.705 -1.286 -1.461", "In#3": "-1.045 1.542 1.026", "In#4": "1.432 -1.249 1.052", "In#5": "1.447 1.226 -1.121", "O#6": "-2.226 -0.388 -2.553", "O#7": "-2.234 -2.224 -0.425"}, "largest_force_left_eV/Å": 0.003}, "electrons_in_r²SCAN": {"net_spin_μB": 0, "least_gap_within_one_spin_at_the_k_point_eV": 1.99, "energies_of_other_net_spins_above_it_unrelaxed_eV": {"2 μB": 2.15}}, "top_of_the_host's_phonon_bands_in_r²SCAN": "628 cm⁻¹, from the force constants of a perfect cell of 160 sites. Those lack the long-range field of the longest longitudinal optical waves, which may lie higher, or in a gap. Without that field a gap among the optical bands can also close, and a mode in it then isn't listed.", "local_modes": [{"r²SCAN_wavenumber_cm⁻¹": 718, "degeneracy": 1, "lies": "14% above the host's phonon bands", "shares_of_its_kinetic_energy": {"N#1": 0.71, "O#7": 0.07, "O#6": 0.06}, "moves_for_a_longest_of_1": {"N#1": "0.07 -0.79 -0.61", "O#6": "0.21 -0.12 0.13", "O#7": "0.23 0.11 -0.14"}, "changes_of_bonds_with_those_moves": {"N#1–Hf#2": -0.92, "N#1–In#3": 0.94, "N#1–In#4": -0.21}, "direction_of_N#1's_move": "8° from a ⟨110⟩ direction", "isotopes_in_r²SCAN": [{"change": "¹⁵N in place of ¹⁴N at N#1", "wavenumber_cm⁻¹": 702, "shift_cm⁻¹": -16.6}], "by_method_cm⁻¹": {"r²SCAN": 718, "HSE06": 718, "PBEsol": 697, "RPBE": 715}, "methods'_range_as_%_of_their_mean": 3.0}], "light_atoms_in_r²SCAN": [{"atom": "N#1", "neighbours_Å": {"Hf#2": 2.07, "In#3": 2.127, "In#4": 2.173, "In#5": 2.203}, "principal_axes": [{"axis": "-0.14 0.80 0.59", "force_constant_eV/Å²": 23.0, "own_wavenumber_cm⁻¹": 668, "quartiles_cm⁻¹": [640, 720, 720]}, {"axis": "0.81 -0.25 0.53", "force_constant_eV/Å²": 14.2, "own_wavenumber_cm⁻¹": 525, "quartiles_cm⁻¹": [470, 540, 600]}, {"axis": "0.57 0.55 -0.61", "force_constant_eV/Å²": 11.5, "own_wavenumber_cm⁻¹": 473, "quartiles_cm⁻¹": [400, 480, 550]}]}], "bonds_by_method_Å": {"N#1–Hf#2": {"r²SCAN": 2.07, "HSE06": 2.071, "PBEsol": 2.075, "RPBE": 2.069}}, "host_crystal": {"primitive_cell_Å": ["5.0785 5.0785 5.0785", "5.0785 -5.0785 -5.0785", "-5.0785 5.0785 -5.0785"], "supercell_matrices": {"80 sites": [[1, 0, 1], [0, 1, 1], [-1, -1, 0]]}}, "run_times": ["r²SCAN relaxation, force constants and local modes, in VASP, in the small cell (80 atoms): 2,127 s on 16 vCPUs (AMD EPYC).", "HSE06 relaxation and displacements, in VASP, in the small cell (80 atoms): 2,528 s on 32 vCPUs (AMD EPYC).", "PBEsol relaxation and displacements, in VASP, in the small cell (80 atoms): 425 s on 16 vCPUs (AMD EPYC).", "RPBE relaxation and displacements, in VASP, in the small cell (80 atoms): 556 s on 16 vCPUs (AMD EPYC).", "r²SCAN single point at another spin, in VASP, in the small cell (80 atoms): 252 s on 16 vCPUs (AMD EPYC)."]}